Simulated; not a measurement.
{"property": "wetting of a surface by a metal: the energies of its first pseudomorphic layers", "metal": "Al", "substrate": "Ti(0001)", "series": ["Whole layers on Ti(0001), by the metal", "Whole layers of Al, by the substrate"], "slab": "The slab was cut from the bulk crystal, and its lowest 2 atoms are held. Its cell has 8 atoms.", "method": "Plane-wave PAW DFT, with a dipole correction, a 16×16 k-mesh and 0.15 eV of Gaussian smearing, from which the energies are extrapolated to none. r²SCAN+rVV10 (cutoff 450 eV) chose the structures. PBEsol (420 eV), rev-vdW-DF2 (420 eV) and RPBE (420 eV) relaxed those again wherever they give a value, with no wider search. Each of these has its own lattice constant, with r²SCAN+rVV10's c/a. In the DFT code each final energy had a search for lower electronic states with collinear spins, which doesn't try every magnetic order. There is no spin–orbit, zero-point or thermal term, and no vibrations were calculated. The free atom is in each method's lowest state, which needn't be the real atom's.", "search": "Each layer has one atom in the face's smallest cell. It was relaxed from each deep hollow of the best stack so far. Each method then relaxed the best again from a shifted start with no symmetry, while the other places may be saddles. The buried layer began as the first, with its atom and the substrate's top one swapped. The face's smallest cell allows nothing with a longer period, such as a slightly denser or looser layer, a dislocation, a ripple, or an alloy or antiferromagnetic order within a layer, any of which could lie lower. The clean face is unreconstructed too, which favours wetting where the real one reconstructs.", "definitions": "A layer's energy is the best stack's with it less the best without it, for each atom, over the unstrained bulk metal. If the first is negative, a whole layer is lower than large islands on this bare surface, so the metal wets it in equilibrium. If it's positive, this pseudomorphic layer alone doesn't wet.", "known_errors": "This method missed our own mark against measurements. In r²SCAN+rVV10 the first layer's sign gave the observed growth in 29 of 35 pairs, and wrongly said 'wets' in 1 and 'does not wet' in 5, while guessing that metals alone are wetted gets 29. Most of the latter misses are cobalt's. Real growth needn't be in equilibrium, and no nitride or carbide was among those pairs. On twelve of their own faces, metals' layers, which should be zero, were within 0.04 eV of it (about 1% of their cohesive energies). The smallest cell can hold a layer that isn't stable. Growing a stack layer by layer can miss a lower one. ", "doubts": ["Some of these results are doubtful; see the notes after them."], "layers'_energies_over_the_bulk_metal_eV": {"layer 1": {"r²SCAN+rVV10": -0.77, "PBEsol": -0.79, "rev-vdW-DF2": -0.79, "RPBE": -0.71}, "layer 2": {"r²SCAN+rVV10": -0.01, "PBEsol": -0.03, "rev-vdW-DF2": -0.05, "RPBE": -0.04}, "layer 3": {"r²SCAN+rVV10": 0.04, "PBEsol": 0.03, "rev-vdW-DF2": 0.03, "RPBE": 0.03}}, "agreement_on_the_sign": {"layer 1": "all 4 methods agree", "layer 2": "too close to tell, as a value is within 0.04 eV of zero", "layer 3": "too close to tell, as a value is within 0.04 eV of zero"}, "first_layer's_change_of_the_surface_energy_J_per_m2": {"r²SCAN+rVV10": -1.65, "PBEsol": -1.73, "rev-vdW-DF2": -1.72, "RPBE": -1.49}, "first_layer's_binding_against_free_atoms_eV": {"r²SCAN+rVV10": 4.5, "PBEsol": 4.6, "rev-vdW-DF2": 4.14, "RPBE": 3.87}, "first_layer_buried_under_the_substrate's_top_layer_over_lying_on_it_eV": {"r²SCAN+rVV10": 0.29, "PBEsol": 0.31, "rev-vdW-DF2": 0.32, "RPBE": 0.25}, "free_atom's_unpaired_electrons": {"r²SCAN+rVV10": 1.0, "PBEsol": 1.0, "rev-vdW-DF2": 1.0, "RPBE": 1.0}, "bulk_metal_cohesive_energy_eV": {"r²SCAN+rVV10": 3.74, "PBEsol": 3.81, "rev-vdW-DF2": 3.35, "RPBE": 3.16}, "in_r²SCAN+rVV10": {"surface_cell_ang": [[2.928, 0.0], [1.464, 2.536]], "bulk_metal": "fcc, with a = 3.990 Å", "principal_strains_of_the_layers_percent": {"against its own fcc (111)": [3.8, 3.8]}, "clean_slab": {"work_function_eV": 4.09}, "with 1 layer": {"neighbours_beneath_from_the_first_layer_up": ["3 Ti at 2.85 Å"], "top_layer's_other_places_over_this_one_eV": {"3 Ti at 2.85 Å, and straight above Ti at a depth of 4.54 Å": 0.02}, "Hirshfeld_moments_from_the_first_layer_up_muB": [0.0], "work_function_eV": 4.43, "atoms_ang": ["Ti 0.000 0.000 2.000", "Ti 2.928 1.690 4.313", "Ti 0.000 0.000 6.679", "Ti 2.928 1.691 8.987", "Ti 0.000 0.001 11.304", "Ti 2.928 1.692 13.602", "Ti 0.000 0.001 15.976", "Ti 2.928 1.692 18.215", "Al 5.856 3.382 20.508"]}, "with 2 layers": {"neighbours_beneath_from_the_first_layer_up": ["3 Ti at 2.84 Å", "3 Al at 2.84 Å, and straight above Ti at a depth of 4.57 Å"], "top_layer's_other_places_over_this_one_eV": {"3 Al at 2.87 Å, and straight above Ti at a depth of 6.86 Å": 0.05}, "Hirshfeld_moments_from_the_first_layer_up_muB": [0.0, 0.0], "work_function_eV": 4.26, "atoms_ang": ["Ti 0.000 0.000 2.000", "Ti 2.928 1.690 4.313", "Ti 0.000 0.000 6.678", "Ti 2.928 1.691 8.987", "Ti 0.000 0.000 11.298", "Ti 2.928 1.691 13.605", "Ti 0.000 0.000 15.967", "Ti 2.928 1.691 18.205", "Al 5.856 3.382 20.486", "Al 7.320 4.227 22.771"]}, "with 3 layers": {"neighbours_beneath_from_the_first_layer_up": ["3 Ti at 2.81 Å", "3 Al at 2.78 Å, and straight above Ti at a depth of 4.45 Å", "3 Al at 2.82 Å, and straight above Ti at a depth of 8.96 Å"], "top_layer's_other_places_over_this_one_eV": {"3 Al at 2.83 Å, and straight above Al at a depth of 4.49 Å": 0.08}, "Hirshfeld_moments_from_the_first_layer_up_muB": [0.0, 0.0, 0.0], "work_function_eV": 4.03, "atoms_ang": ["Ti 0.000 0.000 2.000", "Ti 2.928 1.690 4.313", "Ti 0.000 -0.001 6.678", "Ti 2.928 1.688 8.988", "Ti 0.000 -0.003 11.296", "Ti 2.928 1.687 13.612", "Ti 0.000 -0.004 15.953", "Ti 2.928 1.687 18.216", "Al 5.856 3.377 20.461", "Al 7.320 4.222 22.662", "Al 8.784 5.067 24.915"]}, "with the buried layer": {"top_atoms_ang": ["Ti 2.928 1.690 13.647", "Ti 0.000 0.000 15.908", "Al 2.928 1.690 18.217", "Ti 4.392 2.535 20.462"]}}, "notes_on_the_results": {"doubts": ["The clean slab is magnetic in r²SCAN+rVV10, PBEsol, rev-vdW-DF2 and RPBE, which may be an artefact, and the energies there include whatever of that magnetism the metal quenches."]}, "run_times": ["r²SCAN+rVV10 relaxation of a bulk metal in the DFT code, 2 runs (1 to 2 atoms): 7 to 12 s each on 8 vCPUs (AMD EPYC).", "r²SCAN+rVV10 relaxation of a clean slab (8 atoms): 199 s on 16 vCPUs (AMD EPYC).", "r²SCAN+rVV10 relaxation of whole layers, with the search for lower states, in the DFT code, 8 runs (9 to 11 atoms): 155 to 322 s each on 8 vCPUs (AMD EPYC).", "r²SCAN+rVV10 relaxation of whole layers from a shifted start, with no symmetry, in the DFT code, 4 runs (9 to 11 atoms): 93 to 121 s each on 8 vCPUs (AMD EPYC).", "PBEsol relaxation of a bulk metal in the DFT code, 2 runs (1 to 2 atoms): 5 to 9 s each on 8 vCPUs (AMD EPYC).", "PBEsol relaxation of a clean slab (8 atoms): 15 s on 16 vCPUs (AMD EPYC).", "PBEsol relaxation of whole layers, with the search for lower states, in the DFT code, 4 runs (9 to 11 atoms): 103 to 216 s each on 8 vCPUs (AMD EPYC).", "PBEsol relaxation of whole layers from a shifted start, with no symmetry, in the DFT code, 4 runs (9 to 11 atoms): 103 to 183 s each on 8 vCPUs (AMD EPYC).", "rev-vdW-DF2 relaxation of a bulk metal in the DFT code, 2 runs (1 to 2 atoms): 6 to 9 s each on 8 vCPUs (AMD EPYC).", "rev-vdW-DF2 relaxation of a clean slab (8 atoms): 16 s on 16 vCPUs (AMD EPYC).", "rev-vdW-DF2 relaxation of whole layers, with the search for lower states, in the DFT code, 4 runs (9 to 11 atoms): 92 to 212 s each on 8 vCPUs (AMD EPYC).", "rev-vdW-DF2 relaxation of whole layers from a shifted start, with no symmetry, in the DFT code, 4 runs (9 to 11 atoms): 106 to 170 s each on 8 vCPUs (AMD EPYC).", "RPBE relaxation of a bulk metal in the DFT code, 2 runs (1 to 2 atoms): 6 to 9 s each on 8 vCPUs (AMD EPYC).", "RPBE relaxation of a clean slab (8 atoms): 10 s on 16 vCPUs (AMD EPYC).", "RPBE relaxation of whole layers, with the search for lower states, in the DFT code, 4 runs (9 to 11 atoms): 106 to 230 s each on 8 vCPUs (AMD EPYC).", "RPBE relaxation of whole layers from a shifted start, with no symmetry, in the DFT code, 4 runs (9 to 11 atoms): 82 to 110 s each on 8 vCPUs (AMD EPYC).", "r²SCAN+rVV10 single point of a clean slab, with the search for lower states, in the DFT code (8 atoms): 87 s on 16 vCPUs (AMD EPYC).", "r²SCAN+rVV10 states of a free atom in the DFT code (1 atoms): 222 s on 8 vCPUs (AMD EPYC).", "PBEsol single point of a clean slab, with the search for lower states, in the DFT code (8 atoms): 73 s on 16 vCPUs (AMD EPYC).", "PBEsol states of a free atom in the DFT code (1 atoms): 65 s on 8 vCPUs (AMD EPYC).", "rev-vdW-DF2 single point of a clean slab, with the search for lower states, in the DFT code (8 atoms): 48 s on 16 vCPUs (AMD EPYC).", "rev-vdW-DF2 states of a free atom in the DFT code (1 atoms): 147 s on 8 vCPUs (AMD EPYC).", "RPBE single point of a clean slab, with the search for lower states, in the DFT code (8 atoms): 84 s on 16 vCPUs (AMD EPYC).", "RPBE states of a free atom in the DFT code (1 atoms): 41 s on 8 vCPUs (AMD EPYC)."]}